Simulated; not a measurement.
{"formula": "PtPS", "space_group": "Pbcn", "property": "Bader charges", "method": {"name": "r²SCAN+rVV10, with Bader's analysis of the density", "program": "our DFT code", "known_error": "In our tests on over 100 crystals, our DFT code's and VASP's mean charges of an element differed by 0.01 e in the median, and by about 0.3 e at most, in perchlorates, where our DFT code's match a calculation with all the electrons."}, "notes": ["A Bader charge is not an oxidation state: in a salt it's usually smaller, and in an alloy it also counts how the atoms share the space.", "Our own script averages the atoms' charges, and gives any maximum of the density on a bond between two like atoms of a non-metal or metalloid to those atoms.", "The values leave out spin–orbit coupling.", "The remaining notes are on the crystal's structure and ground state.", "The gap in r²SCAN+rVV10 is typically 20 to 30% too narrow, by our tests."], "caution": "The crystal's structure or ground state is in some doubt; see the notes after the results.", "structure": {"cell": {"a": 13.922, "b": 5.644, "c": 5.668}, "sites": [["Pt", "8d", 0.1095, 0.2461, 0.1584], ["P", "8d", 0.0793, 0.1311, 0.7825], ["S", "8d", 0.1498, 0.3653, 0.5453]], "relaxed_in": "r²SCAN+rVV10", "starting_structure": "a guess, made by putting other elements into another crystal's structure, and relaxing or resizing it with learned potentials"}, "values": {"mean_charges_e": {"Pt": 0.02, "P": 0.49, "S": -0.51}, "mean_basin_volumes_Å3": {"Pt": 20.8, "P": 13.9, "S": 20.9}}, "ground_state": {"method": "r²SCAN+rVV10", "program": "our DFT code", "energy_above_hull_meV_per_atom": 12, "magnetic_order": "none"}, "notes_on_the_results": {"notes": ["The remaining notes are on the crystal's structure and ground state.", "Learned potentials relaxed some other structures of this formula and put them higher, and DFT didn't calculate them, so one may still be lower."]}, "run_times": {"this_property": ["Our DFT code, r²SCAN+rVV10 single point with Bader charges (24 atoms, 100 k-points): 21 s on 16 vCPUs (AMD EPYC)."]}}